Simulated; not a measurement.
{"property": "cleavage with guests", "host": "Si", "host_structure": "diamond-cubic", "plane": "(1 1 1)", "guest": "Ga on Si sites", "coverage": "1.95 per nm², which is 1 in 4 of the plane's own cells", "series": ["The cleavage of diamond-cubic Si on (1 1 1), with guests on Si sites, 1 in 4 cells", "The cleavage of diamond-cubic Si on (1 1 1), with Ga on Si sites"], "definition": "The guests lie in an ordered sheet at the cut. The work of separation is the energy to part the crystal at a cut, per unit area, and so is the sum of the two new faces' energies. The rigid one moves the two sides apart with no atom relaxed, and the traction is its slope with the opening. The relaxed work's change for each guest is the guest's energy on the new face less that in the crystal, which is the segregation energy in Rice and Wang's theory of embrittlement. A negative one weakens the crystal. The number of guests is fixed, as in a fast fracture, and every cell is neutral. The relaxed work takes them from their lowest form in the crystal to their lowest on a face, and the rigid one parts the crystal as it has relaxed around them. The rigid values are those of one cut. The cut one layer further along, or one that leaves the guests on the other half, can be weaker. Other defects of the same atoms in the crystal, such as an interstitial guest beside a vacancy, weren't searched, and may be lower. The z axis is the plane's normal, so a slab's upper face is (1 1 1).", "method": "r²SCAN in VASP 6.6.1 (a patched build), on 48 sites that are 18.8 Å thick, in a cell of 7.69 × 7.69 Å at 60°, with about 12.5 Å of vacuum once they're apart. The learned potential PET-MAD ranked the plane's cuts, of which r²SCAN's lowest was taken, and searched the clean faces for a reconstruction in this cell. It then relaxed the guest from the faces' outermost Si sites, and from each sort of Si site in the crystal, in 99 relaxations. r²SCAN relaxed the lowest forms, and every value and structure here is DFT's. In the crystal the plane's lattice and the cell's lean were held, and its height relaxed on the coarser mesh, so the traction at no opening isn't quite zero. Moments were tried with the guest in the crystal and on a face. Proposed forms in which a layer peels off, or a whole dense plane of a clean face slides onto other sites, were left out, since in a metastable crystal they begin another phase. The slab's middle, with 16 of its atoms, was held as in the crystal. The rest was relaxed on 9 k-points, and the energy is on 25 k-points, with Gaussian smearing of 0.1 eV and, where its faces differ, a dipole correction. A relaxation had that only if the slab has a gap and its two vacuum levels differ by over 1 eV. The closed cell has the same points in the plane, and its cut was opened by lengthening its third vector, with fewer points along that as it opens. All values are from plane waves to 600 eV and the PAW datasets Si and Ga_h. Stresses were corrected for the basis's Pulay stress. Moments, parallel on each face, were tried on the atoms that lose bonds, in the rigid cut and in any low slab with a gap under 0.6 eV. A magnetic state is given if it's over 4 meV lower, so where moments are just setting in, a traction can be too high by a few per cent of the peak. PBEsol and r²SCAN+rVV10 repeated the key energies, and the traction at r²SCAN's peak, as single points on its structures, strained to their own lattices, but for r²SCAN+rVV10, which is on r²SCAN's. HSE06 repeated the relaxed work on the unstrained structures and 4 k-points, with r²SCAN's change to the finer mesh added. The other functionals had the starting moments of r²SCAN's magnetic states, and tried no others. Bader's charges are from critic2. Its grid moves them by up to 0.07 e among the perfect crystal's like atoms, whose mean is given. In Si's buckled faces they make the raised atoms positive, though those are usually held to take the electrons, so they aren't a measure of how the dangling bonds are filled. Neighbours are listed out to 2.87 Å, or to 1.22 times the nearest one's distance if that is more, and gaps are those on the k-mesh. There is no spin–orbit coupling, zero-point motion or temperature.", "known_errors": "Values of this sort haven't been checked against measurements. In a few tests, a finer k-mesh, a thicker slab or single points in a second code, our DFT code, moved a guest's change in the relaxed work by about 0.01 eV, or under 1% of its cell's work. A harder search of 9 random cases moved none by over 0.01 eV. Those forms are included, but a face, or a guest on a site, may have a lower one too. The changes in the rigid work and the traction depend far more on the guest's form, and on how it lies to the cut: with N in AlN, two equally low forms give the first as 0.0 and −1.0 eV. ", "doubts": ["Some of these results are doubtful; see the notes after them."], "change_in_the_relaxed_work_eV_per_guest": {"r2SCAN": -0.83, "PBEsol": -0.69, "r2SCAN+rVV10": -0.82, "HSE06": -1.08}, "agreement_on_that_change": "The methods agree on the sign. They span 0.39 eV, or 46% of their mean size.", "change_in_the_relaxed_work_percent": {"r2SCAN": -8.6, "PBEsol": -7.6, "r2SCAN+rVV10": -7.7, "HSE06": -11.0}, "change_in_the_rigid_work_eV_per_guest": {"r2SCAN": -0.56, "PBEsol": -0.57, "r2SCAN+rVV10": -0.54}, "change_in_the_peak_traction_percent": {"r2SCAN": -5.0, "PBEsol": -4.8, "r2SCAN+rVV10": -4.8}, "agreement_on_the_traction's_change": "The methods agree on the sign. They span 0.2 percentage points, or 4% of their mean size.", "relaxed_work_of_separation_J_per_m2": {"with_guests": {"r2SCAN": 2.77, "PBEsol": 2.62, "r2SCAN+rVV10": 3.04, "HSE06": 2.72}, "clean": {"r2SCAN": 3.03, "PBEsol": 2.84, "r2SCAN+rVV10": 3.3, "HSE06": 3.06}}, "peak_traction_GPa": {"with_guests": {"r2SCAN": 21.1, "PBEsol": 20.4, "r2SCAN+rVV10": 21.7}, "clean": {"r2SCAN": 22.2, "PBEsol": 21.4, "r2SCAN+rVV10": 22.7}}, "cut": {"bonds_broken_in_the_cell": "4 Si–Si of 2.36 Å", "outermost_atoms": "4 Si on both faces", "gap_between_its_atomic_planes_ang": 2.36}, "perfect_crystal_r2SCAN": {"space_group": "Fd-3m (227)", "conventional_cell_to_which_the_indices_refer": {"a_ang": 5.44}, "gap_eV": 0.8, "atoms": [{"element": "Si", "neighbours_ang": "4 Si at 2.356", "bader_charge_e": 0.0}]}, "guest_in_the_crystal_r2SCAN": {"distance_from_the_cut's_middle_ang": 1.15, "neighbours_ang": "1 Si at 2.377, 3 Si at 2.389", "bader_charge_e": 0.14, "expansion_along_the_normal_ang": 0.04, "gap_eV": 0.0, "starts_on_the_coarser_mesh": [{"start": "one of the search's", "ended": "as the one given"}, {"start": "a shake of the best", "energy_eV": 0.0}], "structure": {"cell_ang": [[7.693, 0.0, 0.0], [3.847, 6.663, 0.0], [0.0, 0.0, 18.888]], "atoms_ang": ["Si 1.923 1.110 1.222", "Si 3.846 2.221 1.986", "Si 3.855 2.226 4.341", "Si 5.770 3.331 5.141", "Si 5.770 3.331 7.488", "Si 7.693 4.442 8.263", "Si 7.691 4.440 10.618", "Si 9.617 5.552 11.387", "Si 9.617 5.552 13.731", "Si 11.528 6.656 14.552", "Si 11.525 6.654 16.898", "Si 3.848 4.441 1.180", "Si 5.770 5.553 1.986", "Si 5.770 5.542 4.341", "Si 7.693 6.663 5.116", "Si 7.694 6.662 7.476", "Si 9.617 7.773 8.263", "Si 9.617 7.776 10.618", "Si 11.540 8.884 11.411", "Si 11.541 8.883 13.771", "Si 13.463 10.008 14.552", "Si 13.463 10.011 16.898", "Si 15.378 11.109 17.702", "Si 5.770 1.112 1.180", "Si 7.694 2.221 1.986", "Si 7.685 2.226 4.341", "Si 9.617 3.331 5.116", "Si 9.617 3.332 7.476", "Si 11.540 4.442 8.263", "Si 11.542 4.440 10.618", "Si 13.463 5.552 11.411", "Si 13.463 5.553 13.771", "Si 15.399 6.656 14.552", "Si 15.402 6.654 16.898", "Si 17.310 7.763 17.702", "Si 7.692 4.441 1.180", "Si 9.617 5.552 1.966", "Si 9.617 5.552 4.328", "Si 11.540 6.663 5.116", "Si 11.540 6.662 7.476", "Si 13.463 7.773 8.263", "Si 13.463 7.773 10.623", "Si 15.387 8.884 11.411", "Si 15.386 8.883 13.771", "Si 17.310 9.994 14.561", "Si 17.310 9.994 16.921", "Si 19.242 11.109 17.702", "Ga 13.463 7.773 17.733"]}}, "guest_on_a_face_r2SCAN": {"face": "upper", "height_over_the_host's_outermost_atom_ang": -0.25, "neighbours_ang": "2 Si at 2.334, 1 Si at 2.354", "bader_charge_e": 0.18, "slab_gap_eV": 0.0, "work_function_eV": {"upper_face": 4.76, "lower_face": 4.89}, "starts_on_the_coarser_mesh": [{"start": "one of the search's", "energy_eV": 0.01, "face": "upper", "height_over_the_host's_outermost_atom_ang": -0.25, "neighbours_ang": "2 Si at 2.332, 1 Si at 2.357"}, {"start": "one of the search's", "energy_eV": 0.2, "face": "upper", "height_over_the_host's_outermost_atom_ang": -0.88, "neighbours_ang": "2 Si at 2.325, 1 Si at 2.343"}, {"start": "a trial of moments on every atom", "ended": "as the one given"}, {"start": "a trial of moments", "energy_eV": 0.09, "face": "upper", "height_over_the_host's_outermost_atom_ang": -0.86, "neighbours_ang": "2 Si at 2.325, 1 Si at 2.343", "moment_muB": 0.0}, {"start": "a trial of moments on the proposal", "energy_eV": 0.06, "face": "upper", "height_over_the_host's_outermost_atom_ang": -0.29, "neighbours_ang": "2 Si at 2.339, 1 Si at 2.349", "moment_muB": 0.02}, {"start": "a trial of moments on the proposal", "energy_eV": 0.09, "face": "upper", "height_over_the_host's_outermost_atom_ang": -0.86, "neighbours_ang": "2 Si at 2.326, 1 Si at 2.342", "moment_muB": 0.0}, {"start": "a shake of the best", "energy_eV": 0.01, "face": "upper", "height_over_the_host's_outermost_atom_ang": -0.26, "neighbours_ang": "2 Si at 2.329, 1 Si at 2.355"}, {"start": "a shake of a magnetic form", "energy_eV": 0.02, "face": "upper", "height_over_the_host's_outermost_atom_ang": -0.35, "neighbours_ang": "2 Si at 2.340, 1 Si at 2.352", "moment_muB": 0.02}, {"start": "a shake of a magnetic form", "energy_eV": 0.08, "face": "upper", "height_over_the_host's_outermost_atom_ang": -0.85, "neighbours_ang": "1 Si at 2.323, 2 Si at 2.343", "moment_muB": 0.0}], "structure": {"cell_ang": [[7.693, 0.0, 0.0], [3.847, 6.663, 0.0], [0.0, 0.0, 29.0]], "atoms_ang": ["Si 1.923 0.014 6.335", "Si 3.846 1.141 5.853", "Si 3.847 2.283 9.403", "Si 5.770 3.318 10.250", "Si 5.770 3.331 12.532", "Si 7.693 4.442 13.317", "Si 7.693 4.442 15.672", "Si 9.617 5.552 16.458", "Si 9.619 5.563 18.745", "Si 11.540 6.586 19.618", "Si 13.528 8.940 23.087", "Si 3.847 3.113 7.168", "Si 5.770 4.501 7.118", "Si 5.770 5.482 9.335", "Si 7.693 6.652 10.077", "Si 7.693 6.663 12.532", "Si 9.617 7.773 13.317", "Si 9.617 7.773 15.672", "Si 11.540 8.883 16.458", "Si 11.540 8.873 18.897", "Si 13.458 10.052 19.607", "Si 13.488 10.899 21.828", "Si 15.388 12.285 21.831", "Si 5.770 0.014 6.335", "Si 7.693 1.141 5.853", "Si 7.693 2.284 9.403", "Si 9.617 3.318 10.250", "Si 9.617 3.331 12.532", "Si 11.540 4.442 13.317", "Si 11.540 4.442 15.672", "Si 13.463 5.552 16.458", "Si 13.461 5.563 18.744", "Si 15.387 6.579 19.628", "Si 15.390 7.793 22.558", "Si 17.244 8.944 23.102", "Si 7.693 3.113 7.169", "Si 9.617 4.501 7.118", "Si 9.617 5.482 9.335", "Si 11.540 6.652 10.077", "Si 11.540 6.663 12.532", "Si 13.463 7.773 13.317", "Si 13.463 7.773 15.672", "Si 15.387 8.883 16.458", "Si 15.387 8.877 18.909", "Si 17.316 10.052 19.608", "Si 17.286 10.896 21.829", "Si 19.233 12.245 21.852", "Ga 11.537 7.745 22.848"]}}, "clean_slab_r2SCAN": {"ionisation_energy_of_the_highest_filled_level_which_may_be_a_surface_state_eV": 4.97, "largest_move_from_the_crystal's_sites_ang": 1.62, "gain_over_the_plane's_own_cell_by_reconstructing_J_per_m2": 0.12}, "rigid_opening_with_guests_r2SCAN": {"columns": ["opening_ang", "energy_J_per_m2", "traction_GPa", "gap_eV", "largest_moment_muB"], "rows": ["0 | 0.0 | -0.01 | 0.0 | –", "0.25 | 0.239 | 16.3 | 0.0 | –", "0.45 | 0.615 | 20.5 | 0.0 | –", "0.6 | 0.93 | 21.1 | 0.0 | –", "0.65 | 1.036 | 21.1 | 0.0 | –", "0.9 | 1.546 | 19.4 | 0.0 | –", "1.4 | 2.385 | 13.8 | 0.0 | –", "2.2 | 2.881 | 2.46 | 0.0 | 0.24", "apart | 3.018 | – | 0.13 | 0.26"]}, "rigid_opening_clean_r2SCAN": {"columns": ["opening_ang", "energy_J_per_m2", "traction_GPa", "gap_eV", "largest_moment_muB"], "rows": ["0 | 0.0 | 0.01 | 0.81 | –", "0.25 | 0.252 | 17.1 | 0.78 | –", "0.45 | 0.648 | 21.6 | 0.74 | –", "0.6 | 0.979 | 22.2 | 0.7 | –", "0.65 | 1.09 | 22.2 | 0.68 | –", "0.9 | 1.627 | 20.5 | 0.51 | –", "1.4 | 2.517 | 13.9 | 0.2 | 0.09", "2.2 | 3.052 | 2.63 | 0.53 | 0.24", "apart | 3.193 | – | 0.68 | 0.26"]}, "notes_on_the_results": {"doubts": ["The clean slab's relaxation reaches its held middle, whose bonds changed by up to 4.2% and whose forces reach 0.6 eV/Å. So a thicker slab may give a lower work."]}, "run_times": ["r²SCAN relaxation of the crystal, in VASP (2 atoms): 70 s on 16 vCPUs (AMD EPYC).", "a search of cuts and their faces on the learned potential PET-MAD (12 atoms): 92 s on 16 vCPUs (AMD EPYC).", "r²SCAN relaxation of a slab, in VASP, 2 runs (12 atoms): 86 to 318 s each on 16 vCPUs (AMD EPYC).", "r²SCAN relaxation of a slab, from a shake, in VASP (12 atoms): 446 s on 16 vCPUs (AMD EPYC).", "a search of faces in a wider cell on the learned potential PET-MAD (48 atoms): 636 s on 16 vCPUs (AMD EPYC).", "r²SCAN relaxation of a slab, in VASP, 8 runs (48 atoms): 457 to 4,083 s each on 32 vCPUs (AMD EPYC, Intel Xeon).", "r²SCAN trial of moments, in VASP, 3 runs (48 atoms): 255 to 1,871 s each on 32 vCPUs (AMD EPYC, Intel Xeon).", "r²SCAN relaxation of a slab, from a shake, in VASP, 4 runs (48 atoms): 755 to 4,156 s each on 32 vCPUs (AMD EPYC).", "a search of a guest's sites on the learned potential PET-MAD (48 atoms): 372 s on 16 vCPUs (AMD EPYC).", "r²SCAN single point of the closed cell, in VASP, 5 runs (48 atoms): 81 to 316 s each on 32 vCPUs (AMD EPYC).", "r²SCAN single point of a slab, in VASP, 6 runs (48 atoms): 183 to 1,293 s each on 32 vCPUs (AMD EPYC).", "r²SCAN single point of a partly opened cut, in VASP, 14 runs (48 atoms): 276 to 1,328 s each on 32 vCPUs (AMD EPYC, Intel Xeon).", "PBEsol relaxation of the crystal, in VASP (2 atoms): 32 s on 16 vCPUs (AMD EPYC).", "PBEsol single point of the closed cell, in VASP, 2 runs (48 atoms): 144 to 170 s each on 32 vCPUs (AMD EPYC).", "PBEsol single point of a slab, in VASP, 4 runs (48 atoms): 252 to 489 s each on 32 vCPUs (AMD EPYC).", "PBEsol single point of a partly opened cut, in VASP, 2 runs (48 atoms): 192 to 245 s each on 32 vCPUs (AMD EPYC).", "r²SCAN+rVV10 single point of the closed cell, in VASP, 2 runs (48 atoms): 170 to 276 s each on 32 vCPUs (AMD EPYC).", "r²SCAN+rVV10 single point of a slab, in VASP, 4 runs (48 atoms): 531 to 1,302 s each on 32 vCPUs (AMD EPYC).", "r²SCAN+rVV10 single point of a partly opened cut, in VASP, 2 runs (48 atoms): 390 to 405 s each on 32 vCPUs (AMD EPYC).", "HSE06 single point of the closed cell, in VASP, 2 runs (48 atoms): 252 to 449 s each on 32 vCPUs (AMD EPYC).", "HSE06 single point of a slab, in VASP, 2 runs (48 atoms): 743 to 1,167 s each on 32 vCPUs (AMD EPYC).", "r²SCAN relaxation of the crystal with its guest, in VASP (48 atoms): 291 s on 32 vCPUs (AMD EPYC).", "r²SCAN relaxation of the crystal with its guest, from a shake, in VASP (48 atoms): 455 s on 32 vCPUs (AMD EPYC)."]}